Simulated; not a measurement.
{"formula": "CaLa3Ni14", "space_group": "R3m", "property": "plasma frequency and Fermi velocity", "method": {"name": "r²SCAN", "program": "The DFT code and BoltzTraP2 26.3.1", "known_error": "In our tests on 28 metals, its plasma frequencies missed the measured ones by 13% in the median and were mostly too high, most of all in the magnets Fe and FeSn, at 1.7 and 2.6 times the measured."}, "notes": ["BoltzTraP2 interpolated the bands from 256 irreducible k-points. The sums over the Fermi surface are at 300 K, without spin–orbit coupling. The plasma frequency is Drude's, unscreened. All electrons are taken to have one mean free path λ, which isn't calculated. Correlations that make electrons heavier are left out.", "These are the figures of the magnetic order that is given, and can change much with that order."], "caution": "The crystal's structure or ground state is in some doubt; see the notes after the results.", "structure": {"cell": {"a": 4.987, "c": 36.322}, "sites": [["Ca", "3a", 0, 0, -0.0002], ["La", "3a", 0, 0, 0.0946], ["La", "3a", 0, 0, 0.1984], ["La", "3a", 0, 0, 0.2955], ["Ni", "3a", 0, 0, 0.4257], ["Ni", "3a", 0, 0, 0.5351], ["Ni", "3a", 0, 0, 0.6481], ["Ni", "3a", 0, 0, 0.7599], ["Ni", "3a", 0, 0, 0.8689], ["Ni", "9b", 0.1663, 0.8337, 0.5896], ["Ni", "9b", 0.1666, 0.8334, 0.4806], ["Ni", "9b", 0.1675, 0.8325, 0.372]], "relaxed_in": "r²SCAN", "starting_structure": "a guess, made by putting other elements into another crystal's structure, and relaxing or resizing it with learned potentials"}, "values": {"plasma_frequency_eV": 2.37, "rms_fermi_velocity_1e5_m_per_s": 2.08, "resistivity_times_mean_free_path_1e-16_ohm_m2": 20.7, "lowest_plasma_frequency_eV": 1.98, "highest_plasma_frequency_eV": 2.54, "resistivity_times_mean_free_path_along_best_axis_1e-16_ohm_m2": 18.1, "resistivity_times_mean_free_path_along_worst_axis_1e-16_ohm_m2": 29.2, "spin_polarisation_of_current_percent": 15}, "ground_state": {"method": "r²SCAN", "program": "dft", "energy_above_hull_meV_per_atom": 1, "magnetic_order": "ferromagnetic", "kind_of_order_is_decided_in_this_method": false}, "notes_on_the_results": {"notes": ["The plasma frequency is 2.54 eV in the ab plane and 1.98 along c, with a root mean square of 2.37.", "The resistivity times λ is 18.1 × 10⁻¹⁶ Ω m² in the ab plane and 29.2 along c, with a harmonic mean of 20.7.", "The mean plasma frequency is 1.80 eV for the majority spin and 1.55 eV for the minority spin, which add in squares. In these sums the two spins have 0.21 and 0.51 states per eV and atom, with root-mean-square velocities of 2.95 and 1.61 × 10⁵ m/s. With one relaxation time, the current's spin polarisation is 15%, in favour of the majority spin.", "The remaining notes are on the crystal's structure and ground state.", "The magnetic order is undecided, since the lowest states are too close to rank with confidence. DFT often gives a metal weak moments that the real one lacks, so this one's may not be real."]}, "run_times": {"this_property": ["r²SCAN single point with band energies, 7 runs (18 atoms, 400 k-points, spin-polarised): from 88 s to 3.4 min (both of those: bands at 160 k-points) on 16 vCPUs, summing to 16 min.", "BoltzTraP2, band interpolation and Boltzmann transport, 3 runs (18 atoms): from 5 s (27 bands, 48 irreducible k-points) to 7 s (25 bands, 256 irreducible k-points) on 4 vCPUs (Intel Xeon), summing to 17 s.", "Together these used 4.2 vCPU-hours."]}}